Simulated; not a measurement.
{"material": "Pm-3m RbCaF₃(110) on R-3c LaAlO₃(10-14)", "family": "junctions of semiconductors and insulators", "design": {"substrate": "LaAlO3", "film": "RbCaF3", "fit": 1}, "method": "One abrupt interface between two stoichiometric slabs in vacuum, at 0 K, with the film strained to the substrate. Indices are on the axes of each space group's standard setting. Each crystal was relaxed beforehand in r²SCAN+rVV10 in VASP. The learned potential PET-MAD ranked its faces and endings, and with D3 chose the arrangement, and but for magnetic metals and some other magnets set the film's thinning and inner displacements and each slab's far face, which DFT holds as they are. r²SCAN+rVV10 in our DFT code (PAW, 480 eV, dipole correction) relaxed up to 6 Å on each side of the interface, and the same atoms of each slab alone, for up to three pairs of endings. The values are those of the pair with the highest work of separation less the cost of its two cuts, which is the potential's less what the bare slabs gain in DFT. Band edges are those of the unstrained bulk crystals in HSE06, plus any spin–orbit shift from r²SCAN in VASP, lined up by the atoms' potentials in each slab's middle, and followed to the interface along any field there.", "check_against_measurements": {"summary": "The valence offsets were compared with published measurements on 103 pairs, whatever face was measured, and the conduction offsets on 40, many of them derived from measured gaps. They were 0.91 and 0.93 eV off (root mean square). Half of the valence offsets were within 0.38 eV, but 19 missed by over 1 eV, and the worst by 3.9 eV. Sorted afterwards, those with a face that is said to be made neutral by a partly filled plane, or with a warning of a field, did no better than predicting no change, and those with a gap of over 6 eV were about 1.2 eV off. The work and the dipole are unchecked. About a fifth of the library was added after this comparison: most of its magnets, ordered alloys and semimetals, every crystal of over 24 atoms, and those with Pr, Nd or a noble gas.", "properties": {"valence offset": {"bar": "missed, with a mean error in a change of 0.92 eV, against a bar of 0.35 and 1.76 for predicting no change", "least_change_taken_as_resolved": "0.95 eV"}, "conduction offset": {"bar": "missed, with a mean error in a change of 0.70 eV, against a bar of 0.35 and 1.42 for predicting no change", "least_change_taken_as_resolved": "0.95 eV"}}}, "warnings": ["Nothing tests how far the two crystals would react in time, or whether this interface could be grown. Other faces, endings or oxygen contents can give very different values."], "caution": "Some of these results are doubtful; see the notes after them.", "substrate": {"formula": "LaAlO3", "space_group": "R-3c", "lattice_lengths_A": [5.35, 5.35, 13.066], "face": "(10-14)", "cells_in_the_ending": 1, "outer_planes_before_relaxing": "O₂, La₂Al₂O₂ at 1.3 Å, O₄ at 2.6 Å (the cut goes through a plane of O₄, and leaves it partly filled, with O₂)", "on_the_relaxed_bare_face": "each element's outermost atom lies at a depth of 0.0 Å for O, 0.9 Å for La and 1.1 Å for Al", "hse06_gap_eV": 5.24, "r2scan_rvv10_gap_without_spin_orbit_coupling_eV": 4.34, "spin_orbit_coupling_included": true, "bare_ionisation_energy_eV": 7.54, "bare_electron_affinity_eV": 2.3}, "film": {"formula": "RbCaF3", "space_group": "Pm-3m", "lattice_lengths_A": [4.438, 4.438, 4.438], "face": "(110)", "cells_in_the_ending": 1, "outer_planes_before_relaxing": "F, RbCaF at 1.6 Å (the cut goes through a plane of F₂, and leaves it partly filled, with F)", "on_the_relaxed_bare_face": "each element's outermost atom lies at a depth of 0.0 Å for F, 1.0 Å for Ca and 1.1 Å for Rb", "note": "The lattice lengths are the unstrained crystal's, and the bare levels the strained film's.", "hse06_gap_eV": 8.72, "r2scan_rvv10_gap_without_spin_orbit_coupling_eV": 7.38, "spin_orbit_coupling_included": true, "bare_ionisation_energy_eV": 9.72, "bare_electron_affinity_eV": 1.0}, "fit": "3 cells of RbCaF₃(110) on 2 of LaAlO₃(10-14), with [1-11] along [20-2-1], in 80.9 Å² and 230 atoms; the film is strained by −1.6% and −1.7% in the plane and +1.4% along its normal", "values": {"valence_offset_eV": -3.03, "conduction_offset_eV": 0.45, "work_of_separation_J_per_m2": 1.35, "shortest_distance_across_A": 1.85, "interface_dipole_eV": -0.85, "alignment": "straddling (type I), with the lower conduction edge in LaAlO₃ and the higher valence edge in LaAlO₃"}, "standard_errors": {}, "definitions": {"valence_offset_eV": "The film's valence edge less the substrate's.", "conduction_offset_eV": "The film's conduction edge less the substrate's.", "work_of_separation_J_per_m2": "The energy to part the interface into two relaxed slabs, with the film still strained.", "shortest_distance_across_A": "The shortest distance between an atom of the substrate and one of the film.", "interface_dipole_eV": "How far joining raises the film's levels against the substrate's, from where a common vacuum level puts them."}, "search": ["the learned potential PET-MAD, with D3's dispersion, relaxed 64 placings of 3 pairs of endings, and has a work of separation of 1.49 J/m² for this one", "LaAlO₃ ends, before relaxing and in one cell of its face, in O₂, La₂Al₂O₂ at 1.3 Å, O₄ at 2.6 Å (the cut goes through a plane of O₄, and leaves it partly filled, with O₂)", "RbCaF₃ ends, before relaxing and in one cell of its face, in F, RbCaF at 1.6 Å (the cut goes through a plane of F₂, and leaves it partly filled, with F)"], "other_endings": ["in the same DFT with LaAlO₃ ending in O₂, La₂Al₂O₂ at 1.4 Å, O₄ at 2.7 Å (the cut goes through a plane of O₄, and leaves it partly filled, with O₂), which ranks 0.06 J/m² behind: valence offset −2.95 eV, conduction offset +0.52 eV, dipole −0.89 eV and work of separation 1.39 J/m², with a bare ionisation energy of 7.66 eV for LaAlO₃ and F–Al nearest across (its joined cell's furthest atom, of F, moved 3.34 Å; less sure, for a rearranged joined cell)", "in the same DFT with LaAlO₃ ending in O₂, La₂Al₂O₂ at 1.4 Å, O₄ at 2.7 Å (the cut goes through a plane of O₄, and leaves it partly filled, with O₂), which ranks 0.32 J/m² behind: valence offset −2.71 eV, conduction offset +0.77 eV, dipole −0.45 eV and work of separation 1.19 J/m², with a bare ionisation energy of 7.46 eV for LaAlO₃ and F–Al nearest across (its joined cell's furthest atom, of F, moved 1.69 Å; less sure, for a rearranged joined cell)"], "bonding": "shortest distance across 1.85 Å (F–Al, the film's atom first); contacts within 1.17 times their covalent radii and 0.7 Å of both atoms' shortest: F–Al 3.7 per nm² at 1.85–1.89 Å, Ca–O 3.7 per nm² at 2.20–2.46 Å, Rb–O 2.5 per nm² at 2.78–2.99 Å, Rb–Al 1.2 per nm² at 3.62 Å", "structure": {"cell_A": [[0.0, 7.558, 0.0], [-10.699, 0.0, 0.0], [0.0, 0.0, 50.4]], "symbols": "O O La La Al Al O O O O O O La La Al Al O O O O O O La La Al Al O O O O O O La La Al Al O O O O O O La La Al Al O O O O O O La La Al Al O O O O O O La La Al Al O O O O O O La La Al Al O O O O O O La La Al Al O O O O O O La La Al Al O O O O O O La La Al Al O O O O O O La La Al Al O O O O O O La La Al Al O O O O O O La La Al Al O O O O F Rb Ca F F F Rb Ca F F F Rb Ca F F F Rb Ca F F F Rb Ca F F F Rb Ca F F F Rb Ca F F F Rb Ca F F F Rb Ca F F F Rb Ca F F F Rb Ca F F F Rb Ca F F F Rb Ca F F F Rb Ca F F F Rb Ca F F F Rb Ca F F F Rb Ca F F F Rb Ca F F", "substrate_atoms": 140, "positions_from_the_learned_potential_A": [[-3.67, 3.75, 6.68], [-1.68, 7.53, 6.68], [-2.68, 1.84, 7.63], [-2.67, 5.62, 7.63], [-0.21, 7.52, 7.77], [-10.49, 3.74, 7.77], [-5.31, 1.84, 7.65], [-0.03, 5.63, 7.65], [-1.44, 3.7, 8.78], [-3.91, 7.48, 8.78], [-1.19, 0.0, 9.28], [-4.16, 3.78, 9.28], [-0.01, 5.63, 10.38], [-10.69, 1.85, 10.38], [-2.67, 3.74, 10.36], [-2.68, 7.52, 10.36], [-2.6, 5.63, 10.36], [-2.75, 1.85, 10.36], [-4.13, 7.45, 11.58], [-1.22, 3.67, 11.58], [-3.88, 3.82, 11.84], [-1.47, 0.04, 11.84], [-2.67, 1.86, 13.04], [-2.67, 5.64, 13.04], [-0.0, 7.53, 13.04], [-0.0, 3.75, 13.04], [-5.2, 1.86, 13.04], [-0.15, 5.64, 13.04], [-1.41, 3.65, 14.3], [-3.94, 7.43, 14.3], [-1.26, 0.08, 14.45], [-4.09, 3.86, 14.45], [-0.0, 5.65, 15.71], [-0.0, 1.87, 15.71], [-2.67, 3.76, 15.71], [-2.67, 7.54, 15.71], [-2.52, 5.65, 15.71], [-2.83, 1.87, 15.71], [-4.09, 7.43, 16.97], [-1.26, 3.65, 16.97], [-3.94, 3.87, 17.12], [-1.41, 0.09, 17.12], [-2.67, 1.88, 18.38], [-2.67, 5.65, 18.38], [-0.0, 7.54, 18.38], [-0.0, 3.76, 18.38], [-5.2, 1.88, 18.38], [-0.15, 5.65, 18.38], [-1.44, 3.68, 19.61], [-3.9, 7.45, 19.58], [-1.24, 0.08, 19.81], [-4.11, 3.86, 19.82], [-10.69, 5.66, 21.06], [-0.0, 1.89, 21.08], [-2.67, 3.76, 21.06], [-2.68, 0.0, 21.04], [-2.55, 5.66, 21.06], [-2.81, 1.89, 21.03], [-4.16, 7.48, 22.16], [-1.23, 3.68, 22.24], [-3.89, 3.85, 22.59], [-1.46, 0.12, 22.53], [-2.69, 1.82, 23.79], [-2.61, 5.66, 23.64], [-5.25, 7.53, 23.67], [-5.53, 3.76, 23.6], [-5.14, 1.93, 23.69], [-0.16, 5.7, 23.63], [-1.57, 3.66, 24.92], [-3.75, 7.33, 24.7], [-9.02, 3.75, 6.68], [-7.03, 7.53, 6.68], [-8.03, 1.84, 7.63], [-8.02, 5.62, 7.63], [-5.56, 7.52, 7.77], [-5.14, 3.74, 7.77], [-10.66, 1.84, 7.65], [-5.38, 5.63, 7.65], [-6.79, 3.7, 8.78], [-9.26, 7.48, 8.78], [-6.54, 0.0, 9.28], [-9.51, 3.78, 9.28], [-5.36, 5.63, 10.38], [-5.34, 1.85, 10.38], [-8.02, 3.74, 10.36], [-8.03, 7.52, 10.36], [-7.95, 5.63, 10.36], [-8.1, 1.85, 10.36], [-9.48, 7.45, 11.58], [-6.57, 3.67, 11.58], [-9.23, 3.82, 11.84], [-6.82, 0.04, 11.84], [-8.02, 1.86, 13.04], [-8.02, 5.64, 13.04], [-5.35, 7.53, 13.04], [-5.35, 3.75, 13.04], [-10.55, 1.86, 13.04], [-5.5, 5.64, 13.04], [-6.76, 3.65, 14.3], [-9.29, 7.43, 14.3], [-6.61, 0.08, 14.45], [-9.44, 3.86, 14.45], [-5.35, 5.65, 15.71], [-5.35, 1.87, 15.71], [-8.02, 3.76, 15.71], [-8.02, 7.54, 15.71], [-7.87, 5.65, 15.71], [-8.17, 1.87, 15.71], [-9.44, 7.43, 16.97], [-6.61, 3.65, 16.97], [-9.29, 3.87, 17.12], [-6.76, 0.09, 17.12], [-8.02, 1.88, 18.38], [-8.02, 5.65, 18.38], [-5.35, 7.54, 18.38], [-5.35, 3.76, 18.38], [-10.55, 1.88, 18.38], [-5.5, 5.65, 18.38], [-6.8, 3.68, 19.59], [-9.25, 7.44, 19.59], [-6.59, 0.08, 19.81], [-9.45, 3.87, 19.79], [-5.35, 5.66, 21.03], [-5.34, 1.86, 21.04], [-8.04, 3.76, 21.03], [-8.03, 0.01, 21.03], [-7.89, 5.67, 21.05], [-8.16, 1.88, 21.01], [-9.49, 7.48, 22.21], [-6.6, 3.64, 22.18], [-9.26, 3.87, 22.49], [-6.8, 0.11, 22.53], [-8.04, 1.89, 23.74], [-8.02, 5.73, 23.66], [-10.58, 0.01, 23.75], [-0.09, 3.8, 23.74], [-10.52, 1.93, 23.71], [-5.48, 5.62, 23.62], [-6.82, 3.69, 24.9], [-9.06, 7.48, 24.79], [-8.63, 5.51, 43.72], [-6.23, 5.89, 42.56], [-9.72, 7.05, 42.7], [-8.17, 1.08, 42.87], [-7.16, 3.43, 41.25], [-9.03, 6.06, 40.88], [-8.01, 0.84, 39.44], [-8.0, 4.61, 39.53], [-6.19, 5.84, 39.51], [-8.88, 5.86, 37.92], [-7.1, 3.34, 37.92], [-6.21, 5.86, 36.33], [-9.78, 7.12, 36.33], [-7.99, 0.82, 36.33], [-7.1, 3.34, 34.74], [-8.88, 5.86, 34.74], [-7.99, 0.82, 33.15], [-7.99, 4.6, 33.15], [-6.21, 5.86, 33.15], [-8.88, 5.86, 31.56], [-7.1, 3.34, 31.56], [-6.24, 5.86, 30.1], [-9.8, 7.1, 29.97], [-7.99, 0.79, 30.04], [-6.96, 3.23, 28.36], [-8.92, 5.75, 28.34], [-8.0, 0.62, 27.28], [-7.93, 4.37, 26.83], [-6.21, 5.81, 27.18], [-9.49, 4.07, 25.09], [-1.5, 2.99, 43.72], [-9.79, 3.37, 42.56], [-2.58, 4.53, 42.7], [-1.03, 6.12, 42.87], [-0.03, 0.91, 41.25], [-1.89, 3.54, 40.88], [-0.88, 5.88, 39.44], [-0.86, 2.09, 39.53], [-9.76, 3.32, 39.51], [-1.75, 3.34, 37.92], [-10.67, 0.82, 37.92], [-9.78, 3.34, 36.33], [-2.64, 4.6, 36.33], [-0.86, 5.86, 36.33], [-10.67, 0.82, 34.74], [-1.75, 3.34, 34.74], [-0.86, 5.86, 33.15], [-0.86, 2.08, 33.15], [-9.78, 3.34, 33.15], [-1.75, 3.34, 31.56], [-10.67, 0.82, 31.56], [-9.8, 3.34, 30.11], [-2.62, 4.63, 29.94], [-0.83, 5.81, 30.08], [-0.21, 0.59, 28.28], [-1.65, 3.34, 28.37], [-0.65, 5.68, 26.96], [-0.81, 2.1, 26.68], [-9.56, 2.91, 27.36], [-1.05, 0.2, 25.18], [-5.07, 0.47, 43.72], [-2.66, 0.85, 42.56], [-6.15, 2.01, 42.7], [-4.6, 3.6, 42.87], [-3.59, 5.95, 41.25], [-5.46, 1.02, 40.88], [-4.44, 3.36, 39.44], [-4.43, 7.13, 39.53], [-2.63, 0.8, 39.51], [-5.32, 0.82, 37.92], [-3.53, 5.86, 37.92], [-2.64, 0.82, 36.33], [-6.21, 2.08, 36.33], [-4.43, 3.34, 36.33], [-3.53, 5.86, 34.74], [-5.32, 0.82, 34.74], [-4.43, 3.34, 33.15], [-4.43, 7.12, 33.15], [-2.64, 0.82, 33.15], [-5.32, 0.82, 31.56], [-3.53, 5.86, 31.56], [-2.61, 0.87, 30.02], [-6.19, 2.08, 30.04], [-4.45, 3.43, 29.93], [-3.29, 5.92, 28.1], [-5.25, 0.84, 28.47], [-4.51, 3.55, 27.08], [-4.5, 7.28, 26.77], [-2.98, 1.48, 26.61], [-6.33, 0.15, 25.17]], "relaxed_positions_A": [[-3.67, 3.75, 6.68], [-1.68, 7.53, 6.68], [-2.68, 1.84, 7.63], [-2.67, 5.62, 7.63], [-0.21, 7.52, 7.77], [-10.49, 3.74, 7.77], [-5.31, 1.84, 7.65], [-0.03, 5.63, 7.65], [-1.44, 3.7, 8.78], [-3.91, 7.48, 8.78], [-1.19, 0.0, 9.28], [-4.16, 3.78, 9.28], [-0.01, 5.63, 10.38], [-10.69, 1.85, 10.38], [-2.67, 3.74, 10.36], [-2.68, 7.52, 10.36], [-2.6, 5.63, 10.36], [-2.75, 1.85, 10.36], [-4.13, 7.45, 11.58], [-1.22, 3.67, 11.58], [-3.88, 3.82, 11.84], [-1.47, 0.04, 11.84], [-2.67, 1.86, 13.04], [-2.67, 5.64, 13.04], [0.0, 7.53, 13.04], [0.0, 3.75, 13.04], [-5.2, 1.86, 13.04], [-0.15, 5.64, 13.04], [-1.41, 3.65, 14.3], [-3.94, 7.43, 14.3], [-1.26, 0.08, 14.45], [-4.09, 3.86, 14.45], [0.0, 5.65, 15.71], [0.0, 1.87, 15.71], [-2.67, 3.76, 15.71], [-2.67, 7.54, 15.71], [-2.52, 5.65, 15.71], [-2.83, 1.87, 15.71], [-4.09, 7.43, 16.97], [-1.26, 3.65, 16.97], [-3.94, 3.87, 17.12], [-1.41, 0.09, 17.12], [-2.67, 1.88, 18.38], [-2.67, 5.65, 18.38], [0.0, 7.54, 18.38], [0.0, 3.76, 18.38], [-5.2, 1.88, 18.38], [-0.15, 5.65, 18.38], [-1.44, 3.68, 19.62], [-3.9, 7.45, 19.6], [-1.24, 0.08, 19.82], [-4.11, 3.87, 19.84], [-10.69, 5.66, 21.06], [0.0, 1.89, 21.08], [-2.67, 3.76, 21.06], [-2.68, 0.01, 21.04], [-2.55, 5.66, 21.08], [-2.81, 1.89, 21.05], [-4.16, 7.48, 22.19], [-1.24, 3.68, 22.27], [-3.89, 3.86, 22.6], [-1.46, 0.12, 22.54], [-2.68, 1.83, 23.76], [-2.62, 5.67, 23.64], [-5.25, 7.54, 23.71], [-5.53, 3.76, 23.62], [-5.15, 1.93, 23.72], [-0.17, 5.7, 23.67], [-1.6, 3.66, 24.96], [-3.74, 7.36, 24.74], [-9.02, 3.75, 6.68], [-7.03, 7.53, 6.68], [-8.03, 1.84, 7.63], [-8.02, 5.62, 7.63], [-5.56, 7.52, 7.77], [-5.14, 3.74, 7.77], [-10.66, 1.84, 7.65], [-5.38, 5.63, 7.65], [-6.79, 3.7, 8.78], [-9.26, 7.48, 8.78], [-6.54, 0.0, 9.28], [-9.51, 3.78, 9.28], [-5.36, 5.63, 10.38], [-5.34, 1.85, 10.38], [-8.02, 3.74, 10.36], [-8.03, 7.52, 10.36], [-7.95, 5.63, 10.36], [-8.1, 1.85, 10.36], [-9.48, 7.45, 11.58], [-6.57, 3.67, 11.58], [-9.23, 3.82, 11.84], [-6.82, 0.04, 11.84], [-8.02, 1.86, 13.04], [-8.02, 5.64, 13.04], [-5.35, 7.53, 13.04], [-5.35, 3.75, 13.04], [-10.55, 1.86, 13.04], [-5.5, 5.64, 13.04], [-6.76, 3.65, 14.3], [-9.29, 7.43, 14.3], [-6.61, 0.08, 14.45], [-9.44, 3.86, 14.45], [-5.35, 5.65, 15.71], [-5.35, 1.87, 15.71], [-8.02, 3.76, 15.71], [-8.02, 7.54, 15.71], [-7.87, 5.65, 15.71], [-8.17, 1.87, 15.71], [-9.44, 7.43, 16.97], [-6.61, 3.65, 16.97], [-9.29, 3.87, 17.12], [-6.76, 0.09, 17.12], [-8.02, 1.88, 18.38], [-8.02, 5.65, 18.38], [-5.35, 7.54, 18.38], [-5.35, 3.76, 18.38], [-10.55, 1.88, 18.38], [-5.5, 5.65, 18.38], [-6.8, 3.68, 19.6], [-9.26, 7.44, 19.61], [-6.58, 0.08, 19.83], [-9.46, 3.87, 19.81], [-5.35, 5.67, 21.03], [-5.34, 1.87, 21.04], [-8.04, 3.77, 21.04], [-8.04, 0.01, 21.05], [-7.89, 5.67, 21.08], [-8.16, 1.88, 21.05], [-9.48, 7.48, 22.24], [-6.61, 3.65, 22.2], [-9.26, 3.88, 22.52], [-6.8, 0.11, 22.57], [-8.04, 1.89, 23.76], [-8.02, 5.72, 23.68], [-10.58, 0.01, 23.78], [-0.1, 3.8, 23.76], [-10.53, 1.93, 23.75], [-5.47, 5.62, 23.66], [-6.82, 3.69, 24.93], [-9.06, 7.47, 24.83], [-8.63, 5.5, 43.74], [-6.23, 5.88, 42.58], [-9.71, 7.04, 42.72], [-8.16, 1.07, 42.89], [-7.16, 3.42, 41.27], [-9.02, 6.05, 40.9], [-8.01, 0.83, 39.46], [-7.99, 4.6, 39.55], [-6.19, 5.83, 39.53], [-8.88, 5.85, 37.94], [-7.1, 3.33, 37.94], [-6.21, 5.85, 36.35], [-9.77, 7.11, 36.35], [-7.99, 0.81, 36.35], [-7.1, 3.33, 34.76], [-8.88, 5.85, 34.76], [-7.99, 0.81, 33.17], [-7.99, 4.59, 33.17], [-6.21, 5.85, 33.17], [-8.88, 5.85, 31.58], [-7.1, 3.33, 31.58], [-6.23, 5.84, 30.07], [-9.81, 7.09, 29.98], [-8.0, 0.79, 30.1], [-6.94, 3.24, 28.4], [-8.92, 5.73, 28.39], [-7.99, 0.6, 27.3], [-7.93, 4.36, 26.85], [-6.2, 5.79, 27.24], [-9.52, 4.07, 25.13], [-1.5, 2.98, 43.74], [-9.79, 3.36, 42.58], [-2.58, 4.52, 42.72], [-1.03, 6.11, 42.89], [-0.02, 0.9, 41.27], [-1.89, 3.53, 40.9], [-0.87, 5.87, 39.46], [-0.86, 2.08, 39.55], [-9.76, 3.31, 39.53], [-1.75, 3.33, 37.94], [-10.67, 0.81, 37.94], [-9.77, 3.33, 36.35], [-2.64, 4.59, 36.35], [-0.86, 5.85, 36.35], [-10.67, 0.81, 34.76], [-1.75, 3.33, 34.76], [-0.86, 5.85, 33.17], [-0.86, 2.07, 33.17], [-9.77, 3.33, 33.17], [-1.75, 3.33, 31.58], [-10.67, 0.81, 31.58], [-9.8, 3.33, 30.1], [-2.61, 4.62, 29.95], [-0.83, 5.81, 30.17], [-0.19, 0.58, 28.31], [-1.59, 3.37, 28.41], [-0.64, 5.68, 26.94], [-0.8, 2.1, 26.69], [-9.53, 2.88, 27.4], [-1.06, 0.21, 25.21], [-5.07, 0.46, 43.74], [-2.66, 0.84, 42.58], [-6.15, 2.0, 42.72], [-4.6, 3.59, 42.89], [-3.59, 5.94, 41.27], [-5.46, 1.01, 40.9], [-4.44, 3.35, 39.46], [-4.43, 7.12, 39.55], [-2.62, 0.79, 39.53], [-5.32, 0.81, 37.94], [-3.53, 5.85, 37.94], [-2.64, 0.81, 36.35], [-6.21, 2.07, 36.35], [-4.42, 3.33, 36.35], [-3.53, 5.85, 34.76], [-5.32, 0.81, 34.76], [-4.42, 3.33, 33.17], [-4.42, 7.11, 33.17], [-2.64, 0.81, 33.17], [-5.32, 0.81, 31.58], [-3.53, 5.85, 31.58], [-2.61, 0.87, 29.93], [-6.19, 2.06, 30.05], [-4.43, 3.39, 29.99], [-3.31, 5.91, 28.18], [-5.3, 0.79, 28.51], [-4.49, 3.53, 27.08], [-4.5, 7.26, 26.8], [-2.94, 1.4, 26.85], [-6.32, 0.15, 25.21]], "largest_force_eV_per_A": 0.056}, "notes_on_the_results": {"warnings": ["LaAlO₃'s bare levels, and so the dipole, are those of its partly filled plane, and may be far from a real surface's. So may the line-up, where the crystals hardly bond.", "RbCaF₃'s bare levels, and so the dipole, are those of its partly filled plane, and may be far from a real surface's. So may the line-up, where the crystals hardly bond.", "The joined cell has rearranged, moving an atom of F in RbCaF₃ by 3.3 Å, and another search could end elsewhere."]}, "run_times": ["structure search with the learned potential PET-MAD and D3 (230 atoms): 742 s on 16 vCPUs (Intel Xeon).", "r²SCAN+rVV10 potentials and edges of a bulk crystal in our DFT code, 2 runs (5 to 10 atoms): 3 to 9 s each on 16 vCPUs (AMD EPYC, Intel Xeon).", "HSE06 band edges of a bulk crystal in our DFT code, 2 runs (5 to 10 atoms): 6 to 7 s each on 16 vCPUs (AMD EPYC, Intel Xeon).", "r²SCAN+rVV10 relaxation of a slab in our DFT code, 7 runs (90 to 230 atoms): 65 to 591 s each on 16 vCPUs (AMD EPYC, Intel Xeon).", "r²SCAN+rVV10 single point of a slab in our DFT code, 7 runs (90 to 230 atoms): 52 to 316 s each on 16 vCPUs (AMD EPYC, Intel Xeon)."]}